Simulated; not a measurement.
{"formula": "Sr2SnS5", "space_group": "P2_12_12", "property": "orbital make-up of the electronic states", "method": {"name": "r²SCAN, with Löwdin's projections of the states", "program": "our DFT code", "known_error": "In our tests on 61 crystals, our DFT code and VASP agreed within 0.05 eV on a centre and 1 point on a share nine times in ten, but another choice of orbitals often changes a share by 10 to 60% of itself, and typically moves a centre by 0.1 eV, or by 0.3 for an early metal's d and 0.7 for a metal's p."}, "notes": ["Our DFT code projects the states on free atoms' orbitals, made orthogonal by Löwdin's method, and our own script averages over energy, so counts and shares are approximate.", "A shell's centre is the mean energy of the middle 80% of its filled states, over all its element's atoms, and its marks are the means around their 10% and 90% points. Its count includes its share of the bonds, so a formally empty shell has one too.", "Energies are from the valence-band top, and states are counted down to −17 eV. A shell may have gaps between its marks, so its centre is a mean and needn't be a level. Weight in a distant band can pull a mark far out, and the centre too.", "The shares of the highest filled and the lowest empty state are means over any states that are degenerate with them. Those within 0.3 eV can differ, since a flatter band nearby can outweigh that state.", "The rest of the states lies in shells that aren't named, such as most elements' outer s, or in no orbital, as between the atoms. Most metals' empty p shells aren't projected on, so their neighbours' counts and shares take in part of that weight.", "The empty d shell of Sr is projected on for the shares, and not for the counts.", "The d shell of Sr is wide enough to take in part of the neighbours' states, so its weight in the filled states can be too high.", "These states are calculated without spin–orbit coupling, which would split Sn 5p.", "The remaining notes are on the crystal's structure and ground state.", "The gap in r²SCAN is typically 20 to 30% too narrow, by our tests."], "caution": "The crystal's structure or ground state is in some doubt; see the notes after the results.", "structure": {"cell": {"a": 11.652, "b": 15.9, "c": 8.354}, "sites": [["Sr", "4c", 0.1143, 0.1775, 0.2452], ["Sr", "4c", 0.1193, 0.1787, 0.7462], ["Sr", "4c", 0.2449, 0.4299, 0.2539], ["Sr", "4c", 0.2499, 0.4273, 0.7546], ["Sn", "4c", 0.0542, 0.6066, 0.9884], ["Sn", "4c", 0.0895, 0.6708, 0.5103], ["S", "2a", 0, 0, 0.1324], ["S", "2a", 0, 0, 0.6419], ["S", "2b", 0, 0.5, 0.2077], ["S", "2b", 0, 0.5, 0.7776], ["S", "4c", 0.0543, 0.8983, 0.9954], ["S", "4c", 0.0558, 0.8996, 0.5007], ["S", "4c", 0.1182, 0.325, 0.5022], ["S", "4c", 0.1247, 0.733, 0.773], ["S", "4c", 0.1277, 0.3187, 0.0033], ["S", "4c", 0.1313, 0.7461, 0.2686], ["S", "4c", 0.2446, 0.0727, 0.9908], ["S", "4c", 0.2431, 0.5697, 0.5092]], "relaxed_in": "r²SCAN", "starting_structure": "a guess, made by putting other elements into another crystal's structure, and relaxing or resizing it with learned potentials"}, "values": {"filled_shells": {"Sn 5s": {"electrons_per_atom": 1.2, "centre_eV": -7.88, "lower_mark_eV": -12.9, "upper_mark_eV": -5.4}, "Sn 5p": {"electrons_per_atom": 2.0, "centre_eV": null, "lower_mark_eV": null, "upper_mark_eV": -2.1}, "S 3p": {"electrons_per_atom": 4.9, "centre_eV": -2.05, "lower_mark_eV": -5.1, "upper_mark_eV": -0.6}}, "shares_within_0.3_eV_of_the_valence_band_top_percent": {"S 3p": 87, "Sr 4d": 11, "the rest": 2}, "shares_within_0.3_eV_of_the_conduction_band_bottom_percent": {"S 3p": 44, "Sn 5s": 30, "Sr 4d": 7, "Sn 5p": 5, "the rest": 14}, "shares_of_the_highest_filled_state_percent": {"S 3p": 87, "Sr 4d": 11, "the rest": 1}, "shares_of_the_lowest_empty_state_percent": {"S 3p": 41, "Sn 5s": 29, "Sr 4d": 7, "Sn 5p": 5, "the rest": 19}}, "ground_state": {"method": "r²SCAN", "program": "our DFT code", "energy_above_hull_meV_per_atom": 0, "magnetic_order": "none"}, "notes_on_the_results": {"notes": ["Part of Sn 5p lies far down, among the s bands, which pull its lower mark down to −12.0 eV, and can pull its centre too, which comes out at −5.63 eV, so neither is given as a value.", "The remaining notes are on the crystal's structure and ground state.", "Learned potentials relaxed some other structures of this formula and put them higher, and DFT didn't calculate them, so one may still be lower."]}, "run_times": {"this_property": ["Our DFT code, r²SCAN single point with density of states, 2 runs (64 atoms, 3×3×3 k-mesh, 140-point k-mesh for the density of states): 9.2 to 9.8 min each on 16 vCPUs (AMD EPYC).", "Of these, the runs added for the analysis of the shells (methods run: r²SCAN) used 2.6 vCPU-hours.", "Of these, the runs added for the analysis of the band edges (methods run: r²SCAN) used 2.5 vCPU-hours.", "A calculation may also rest on runs that weren't added for it."]}}